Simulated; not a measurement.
{"series": "Paramagnetic pairs with Ti on a site of Hf in polar orthorhombic HfO₂, at the charge +1", "what_changes": "its partner (a small v is a vacancy)", "about": "These values are gathered from the members' own records, and the series may have further members that aren't given here. A pair of members is compared in the methods that have both. The methods disagree on it if two put it in opposite orders, each by more than any stated margin, and it's otherwise too close to tell if one is within that margin. Signs are counted likewise. A percentage is null where the mean size is within the margin. Agreement between methods doesn't show that they're right.", "quantities": [{"quantity": "the principal hyperfine coupling of ¹⁷⁷Hf, for the shell and along the axis where it's largest in HSE06, in MHz", "methods_and_checks": ["These are calculated by DFT in VASP, in HSE06, a dielectric-dependent PBE0, r²SCAN and PBEsol, all at HSE06's static structure, with no spin–orbit coupling. Even in the hybrids, a small isotropic part can be off by tens of per cent or more for that reason, as each record's tests on radicals show. Each cell has one k-point. For the same spin density a coupling goes as 1/S. Against measured couplings, HSE06's median error in size was 7% for nuclei other than transition-metal guests' own, which passed our check, and 39% for those, which missed it: d³ and d⁵ ions were too small, and the d⁷ and d⁸ ions of Co, Ni and Cu too large."], "members": [{"member": "C_O, S = 1/2", "note": "on site 1 of O's 2 kinds (3 Hf at a mean 2.10 Å in the crystal); its own record has a further note; the PAW file's error in its metal's a is large; never the lowest charge", "HSE06": 27.3, "DD-PBE0": 27.8, "r²SCAN": 27.4, "PBEsol": 31.2}, {"member": "O_i, S = 1/2", "note": "its own record has a further note; never the lowest charge", "HSE06": 4.35, "DD-PBE0": 4.7, "r²SCAN": 6.14, "PBEsol": 7.18}, {"member": "Si_Hf, S = 1/2", "note": "its own record has a further note; perhaps not the lowest state", "HSE06": -7.2, "DD-PBE0": -7.33, "r²SCAN": -8.83, "PBEsol": -8.57}, {"member": "Zr_Hf, S = 1/2", "note": "its own record has a further note; a small coupling of Zr is rough; the PAW file's error in its metal's a is large; perhaps not the lowest state", "HSE06": -18.7, "DD-PBE0": -17.9, "r²SCAN": -18.4, "PBEsol": -14.6}, {"member": "v_O, S = 1/2", "note": "on site 2 of O's 2 kinds (4 Hf at a mean 2.18 Å in the crystal); its own record has a further note; the PAW file's error in its metal's a is large", "HSE06": 11.1, "DD-PBE0": 11.6, "r²SCAN": 12.0, "PBEsol": 14.6}], "agreement": {"margin": 1.0, "all methods": {"on_each_member's_sign": {"agree": 5, "disagree": 0}, "on_each_pair's_order": {"agree": 10, "disagree": 0}}, "DD-PBE0 against HSE06": {"on_each_member's_sign": {"agree": 5, "disagree": 0}, "on_each_pair's_order": {"agree": 10, "disagree": 0}, "mean_difference": 0.404, "mean_absolute_difference_as_percent_of_the_mean_size": 3.3, "mean_absolute_difference_in_changes_between_members_as_percent_of_their_mean_size": 1.8}, "r²SCAN against HSE06": {"on_each_member's_sign": {"agree": 5, "disagree": 0}, "on_each_pair's_order": {"agree": 10, "disagree": 0}, "mean_difference": 0.292, "mean_absolute_difference_as_percent_of_the_mean_size": 6.9, "mean_absolute_difference_in_changes_between_members_as_percent_of_their_mean_size": 6.9}, "PBEsol against HSE06": {"on_each_member's_sign": {"agree": 5, "disagree": 0}, "on_each_pair's_order": {"agree": 10, "disagree": 0}, "mean_difference": 2.59, "mean_absolute_difference_as_percent_of_the_mean_size": 22.9, "mean_absolute_difference_in_changes_between_members_as_percent_of_their_mean_size": 10.9}}}, {"quantity": "the principal hyperfine coupling of ¹⁷O, for the shell and along the axis where it's largest in HSE06, in MHz", "methods_and_checks": ["These are calculated by DFT in VASP, in HSE06, a dielectric-dependent PBE0, r²SCAN and PBEsol, all at HSE06's static structure, with no spin–orbit coupling. Even in the hybrids, a small isotropic part can be off by tens of per cent or more for that reason, as each record's tests on radicals show. Each cell has one k-point. For the same spin density a coupling goes as 1/S. Against measured couplings, HSE06's median error in size was 7% for nuclei other than transition-metal guests' own, which passed our check, and 39% for those, which missed it: d³ and d⁵ ions were too small, and the d⁷ and d⁸ ions of Co, Ni and Cu too large."], "members": [{"member": "C_O, S = 1/2", "note": "on site 1 of O's 2 kinds (3 Hf at a mean 2.10 Å in the crystal); its own record has a further note; the PAW file's error in its metal's a is large; never the lowest charge", "HSE06": -37.5, "DD-PBE0": -36.7, "r²SCAN": -46.1, "PBEsol": -30.8}, {"member": "O_i, S = 1/2", "note": "its own record has a further note; never the lowest charge", "HSE06": -224.0, "DD-PBE0": -217.0, "r²SCAN": -228.0, "PBEsol": -164.0}, {"member": "Si_Hf, S = 1/2", "note": "its own record has a further note; perhaps not the lowest state", "HSE06": -283.0, "DD-PBE0": -273.0, "r²SCAN": -305.0, "PBEsol": -208.0}, {"member": "Zr_Hf, S = 1/2", "note": "its own record has a further note; a small coupling of Zr is rough; the PAW file's error in its metal's a is large; perhaps not the lowest state", "HSE06": -254.0, "DD-PBE0": -245.0, "r²SCAN": -262.0, "PBEsol": -179.0}, {"member": "v_O, S = 1/2", "note": "on site 2 of O's 2 kinds (4 Hf at a mean 2.18 Å in the crystal); its own record has a further note; the PAW file's error in its metal's a is large", "HSE06": 5.99, "DD-PBE0": 5.74, "r²SCAN": 6.33, "PBEsol": 4.64}], "agreement": {"margin": 1.0, "all methods": {"on_each_member's_sign": {"agree": 5, "disagree": 0}, "on_each_pair's_order": {"agree": 10, "disagree": 0}}, "DD-PBE0 against HSE06": {"on_each_member's_sign": {"agree": 5, "disagree": 0}, "on_each_pair's_order": {"agree": 10, "disagree": 0}, "mean_difference": 5.31, "mean_absolute_difference_as_percent_of_the_mean_size": 3.4, "mean_absolute_difference_in_changes_between_members_as_percent_of_their_mean_size": 3.6}, "r²SCAN against HSE06": {"on_each_member's_sign": {"agree": 5, "disagree": 0}, "on_each_pair's_order": {"agree": 10, "disagree": 0}, "mean_difference": -8.45, "mean_absolute_difference_as_percent_of_the_mean_size": 5.3, "mean_absolute_difference_in_changes_between_members_as_percent_of_their_mean_size": 6.2}, "PBEsol against HSE06": {"on_each_member's_sign": {"agree": 5, "disagree": 0}, "on_each_pair's_order": {"agree": 10, "disagree": 0}, "mean_difference": 43.1, "mean_absolute_difference_as_percent_of_the_mean_size": 27.1, "mean_absolute_difference_in_changes_between_members_as_percent_of_their_mean_size": 27.8}}}]}